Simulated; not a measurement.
{"series": "Ag clusters on Rh(111)", "what_changes": "the number of atoms", "about": "These values are gathered from the members' own records, and the series may have further members that aren't given here. A pair of members is compared in the methods that have both. The methods disagree on it if two put it in opposite orders, each by more than any stated margin, and it's otherwise too close to tell if one is within that margin. Signs are counted likewise. A percentage is null where the mean size is within the margin. Agreement between methods doesn't show that they're right.", "quantities": [{"quantity": "binding of the last atom, against a lone adatom, in eV", "methods_and_checks": ["Slab DFT in our DFT code, on the lowest flat and heaped clusters that a search with learned potentials and DFT found. Each semilocal method relaxed those, and any hybrid's or VASP's values are single points. A positive binding is a gain. One that breaks or much stretches a bond of the slab counts as reacted, and is used only where no other was found, or where most clusters react. A cluster is heaped if an atom sits on top of others, or stands over 1.2 Å above one and clearly further from the slab, so an upright one counts. Any other is called flat, and can be tilted, puckered or even three-dimensional. Either may be a saddle. This method missed our own marks against measurements. In r²SCAN+rVV10, dimers' binding on metals had a median error of 47% (0.09 eV; always guessing the measured median gives 34%), too strong in 6 of 14, with the right sign in 10 of 11 changes over 0.1 eV. Lone atoms' binding, nearly all on metals, had a median error of 26% (0.53 eV; always guessing the measured median gives 15%), too strong in 21 of 26, with the right sign in 48 of 62 changes over 0.1 eV. Whether the flat cluster of six is the lower gave the observed wetting in 50 of 59 pairs, and wrongly said 'wets' in 9 and 'does not wet' in 0, while guessing that metals alone are wetted gets 50. No nitride, silica or passivated face was among these. The search can miss a form's lowest cluster, and the slab, its mesh or a sheet's cell can be too small. A search of twice the effort from another seed, on 25 random pairs whose surface mostly stays intact, ended over 0.1 eV lower for 8 of 129 structures and as much higher for 1 (by at most 1.2 eV, or 11% of that one's binding against free atoms). It found 6 forms that the first hadn't, and missed 3. With a denser mesh (and a metal one layer thicker) or a wider sheet, the binding per atom of 12 clusters of four against free atoms moved by at most 0.09 eV (2%). Heaped less flat moved by at most 0.11 eV (10% of its mean size), but for one case whose new search missed the lowest heap, by 2.0 eV."], "members": [{"member": "2 atoms", "note": "Its own record lists doubts.", "PBEsol": 0.17, "r²SCAN+rVV10": 0.18, "RPBE": 0.09}, {"member": "3 atoms", "note": "Its own record lists doubts.", "PBEsol": 0.36, "r²SCAN+rVV10": 0.36, "RPBE": 0.18}, {"member": "4 atoms", "note": "Its own record lists doubts.", "PBEsol": 0.32, "r²SCAN+rVV10": 0.32, "RPBE": 0.15}, {"member": "5 atoms", "note": "Its own record lists doubts.", "PBEsol": 0.39, "r²SCAN+rVV10": 0.4, "RPBE": 0.2}, {"member": "6 atoms", "note": "Its own record lists doubts.", "PBEsol": 0.41, "r²SCAN+rVV10": 0.43, "RPBE": 0.21}], "agreement": {"margin": 0.05, "all methods": {"on_each_member's_sign": {"agree": 5, "disagree": 0}, "on_each_pair's_order": {"agree": 5, "disagree": 0, "too_close_to_tell": 5}}, "r²SCAN+rVV10 against PBEsol": {"on_each_member's_sign": {"agree": 5, "disagree": 0}, "on_each_pair's_order": {"agree": 6, "disagree": 0, "too_close_to_tell": 4}, "mean_difference": 0.008, "mean_absolute_difference_as_percent_of_the_mean_size": 2.4, "mean_absolute_difference_in_changes_between_members_as_percent_of_their_mean_size": 9.1}, "RPBE against PBEsol": {"on_each_member's_sign": {"agree": 5, "disagree": 0}, "on_each_pair's_order": {"agree": 5, "disagree": 0, "too_close_to_tell": 5}, "mean_difference": -0.164, "mean_absolute_difference_as_percent_of_the_mean_size": 49.7, "mean_absolute_difference_in_changes_between_members_as_percent_of_their_mean_size": 47.3}}}, {"quantity": "energy per atom over the bulk metal, in eV", "methods_and_checks": ["Slab DFT in our DFT code, on the lowest flat and heaped clusters that a search with learned potentials and DFT found. Each semilocal method relaxed those, and any hybrid's or VASP's values are single points. A positive binding is a gain. One that breaks or much stretches a bond of the slab counts as reacted, and is used only where no other was found, or where most clusters react. A cluster is heaped if an atom sits on top of others, or stands over 1.2 Å above one and clearly further from the slab, so an upright one counts. Any other is called flat, and can be tilted, puckered or even three-dimensional. Either may be a saddle. This method missed our own marks against measurements. In r²SCAN+rVV10, dimers' binding on metals had a median error of 47% (0.09 eV; always guessing the measured median gives 34%), too strong in 6 of 14, with the right sign in 10 of 11 changes over 0.1 eV. Lone atoms' binding, nearly all on metals, had a median error of 26% (0.53 eV; always guessing the measured median gives 15%), too strong in 21 of 26, with the right sign in 48 of 62 changes over 0.1 eV. Whether the flat cluster of six is the lower gave the observed wetting in 50 of 59 pairs, and wrongly said 'wets' in 9 and 'does not wet' in 0, while guessing that metals alone are wetted gets 50. No nitride, silica or passivated face was among these. The search can miss a form's lowest cluster, and the slab, its mesh or a sheet's cell can be too small. A search of twice the effort from another seed, on 25 random pairs whose surface mostly stays intact, ended over 0.1 eV lower for 8 of 129 structures and as much higher for 1 (by at most 1.2 eV, or 11% of that one's binding against free atoms). It found 6 forms that the first hadn't, and missed 3. With a denser mesh (and a metal one layer thicker) or a wider sheet, the binding per atom of 12 clusters of four against free atoms moved by at most 0.09 eV (2%). Heaped less flat moved by at most 0.11 eV (10% of its mean size), but for one case whose new search missed the lowest heap, by 2.0 eV."], "members": [{"member": "2 atoms", "note": "Its own record lists doubts.", "PBEsol": 0.21, "r²SCAN+rVV10": 0.22, "RPBE": 0.0}, {"member": "3 atoms", "note": "Its own record lists doubts.", "PBEsol": 0.12, "r²SCAN+rVV10": 0.13, "RPBE": -0.04}, {"member": "4 atoms", "note": "Its own record lists doubts.", "PBEsol": 0.08, "r²SCAN+rVV10": 0.09, "RPBE": -0.06}, {"member": "5 atoms", "note": "Its own record lists doubts.", "PBEsol": 0.05, "r²SCAN+rVV10": 0.05, "RPBE": -0.08}, {"member": "6 atoms", "note": "Its own record lists doubts.", "PBEsol": 0.02, "r²SCAN+rVV10": 0.03, "RPBE": -0.09}], "agreement": {"margin": 0.04, "all methods": {"on_each_member's_sign": {"agree": 0, "disagree": 2, "too_close_to_tell": 3}, "on_each_pair's_order": {"agree": 4, "disagree": 0, "too_close_to_tell": 6}}, "r²SCAN+rVV10 against PBEsol": {"on_each_member's_sign": {"agree": 4, "disagree": 0, "too_close_to_tell": 1}, "on_each_pair's_order": {"agree": 7, "disagree": 0, "too_close_to_tell": 3}, "mean_difference": 0.008, "mean_absolute_difference_as_percent_of_the_mean_size": 8.3, "mean_absolute_difference_in_changes_between_members_as_percent_of_their_mean_size": 4.4}, "RPBE against PBEsol": {"on_each_member's_sign": {"agree": 0, "disagree": 2, "too_close_to_tell": 3}, "on_each_pair's_order": {"agree": 4, "disagree": 0, "too_close_to_tell": 6}, "mean_difference": -0.15, "mean_absolute_difference_as_percent_of_the_mean_size": 156.2, "mean_absolute_difference_in_changes_between_members_as_percent_of_their_mean_size": 51.1}}}, {"quantity": "heaped less flat, for the whole cluster (positive if flat is lower), in eV", "methods_and_checks": ["Slab DFT in our DFT code, on the lowest flat and heaped clusters that a search with learned potentials and DFT found. Each semilocal method relaxed those, and any hybrid's or VASP's values are single points. A positive binding is a gain. One that breaks or much stretches a bond of the slab counts as reacted, and is used only where no other was found, or where most clusters react. A cluster is heaped if an atom sits on top of others, or stands over 1.2 Å above one and clearly further from the slab, so an upright one counts. Any other is called flat, and can be tilted, puckered or even three-dimensional. Either may be a saddle. This method missed our own marks against measurements. In r²SCAN+rVV10, dimers' binding on metals had a median error of 47% (0.09 eV; always guessing the measured median gives 34%), too strong in 6 of 14, with the right sign in 10 of 11 changes over 0.1 eV. Lone atoms' binding, nearly all on metals, had a median error of 26% (0.53 eV; always guessing the measured median gives 15%), too strong in 21 of 26, with the right sign in 48 of 62 changes over 0.1 eV. Whether the flat cluster of six is the lower gave the observed wetting in 50 of 59 pairs, and wrongly said 'wets' in 9 and 'does not wet' in 0, while guessing that metals alone are wetted gets 50. No nitride, silica or passivated face was among these. The search can miss a form's lowest cluster, and the slab, its mesh or a sheet's cell can be too small. A search of twice the effort from another seed, on 25 random pairs whose surface mostly stays intact, ended over 0.1 eV lower for 8 of 129 structures and as much higher for 1 (by at most 1.2 eV, or 11% of that one's binding against free atoms). It found 6 forms that the first hadn't, and missed 3. With a denser mesh (and a metal one layer thicker) or a wider sheet, the binding per atom of 12 clusters of four against free atoms moved by at most 0.09 eV (2%). Heaped less flat moved by at most 0.11 eV (10% of its mean size), but for one case whose new search missed the lowest heap, by 2.0 eV."], "members": [{"member": "3 atoms", "note": "Its own record lists doubts.", "PBEsol": 1.26, "r²SCAN+rVV10": 1.35, "RPBE": 0.81}, {"member": "4 atoms", "note": "Its own record lists doubts.", "PBEsol": 0.8, "r²SCAN+rVV10": 0.9, "RPBE": 0.51}, {"member": "5 atoms", "note": "Its own record lists doubts.", "PBEsol": 0.73, "r²SCAN+rVV10": 0.79, "RPBE": 0.5}, {"member": "6 atoms", "note": "Its own record lists doubts.", "PBEsol": 0.7, "RPBE": 0.53}], "agreement": {"margin": 0.05, "all methods": {"on_each_member's_sign": {"agree": 4, "disagree": 0}, "on_each_pair's_order": {"agree": 3, "disagree": 0, "too_close_to_tell": 3}}, "RPBE against PBEsol": {"on_each_member's_sign": {"agree": 4, "disagree": 0}, "on_each_pair's_order": {"agree": 3, "disagree": 0, "too_close_to_tell": 3}, "mean_difference": -0.285, "mean_absolute_difference_as_percent_of_the_mean_size": 32.7, "mean_absolute_difference_in_changes_between_members_as_percent_of_their_mean_size": 51.4}, "r²SCAN+rVV10 against PBEsol": {"on_each_member's_sign": {"agree": 3, "disagree": 0}, "on_each_pair's_order": {"agree": 3, "disagree": 0}, "mean_difference": 0.0833, "mean_absolute_difference_as_percent_of_the_mean_size": 9.0, "mean_absolute_difference_in_changes_between_members_as_percent_of_their_mean_size": 7.5}}}]}